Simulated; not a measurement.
{"formula": "Hf10Sn7", "space_group": "P-31m", "property": "orbital make-up of the electronic states", "method": {"name": "r²SCAN, with Löwdin's projections of the states", "program": "our DFT code", "known_error": "In our tests on 61 crystals, our DFT code and VASP agreed within 0.05 eV on a centre and 1 point on a share nine times in ten, but another choice of orbitals often changes a share by 10 to 60% of itself, and typically moves a centre by 0.1 eV, or by 0.3 for an early metal's d and 0.7 for a metal's p."}, "notes": ["Our DFT code projects the states on free atoms' orbitals, made orthogonal by Löwdin's method, and our own script averages over energy, so counts and shares are approximate.", "A shell's centre is the mean energy of the middle 80% of its filled states, over all its element's atoms, and its marks are the means around their 10% and 90% points. Its count includes its share of the bonds, so a formally empty shell has one too.", "Energies are from the Fermi level, and states are counted down to −17 eV. A shell may have gaps between its marks, so its centre is a mean and needn't be a level. Weight in a distant band can pull a mark far out, and the centre too.", "Densities of states are of both spins, and are converged to about 5%, except beside narrow peaks and in dips. Those at the Fermi level are averaged over about 0.1 eV, so beside a steep edge they take in its tail.", "The rest of the states lies in shells that aren't named, such as most elements' outer s, or in no orbital, as between the atoms. Most metals' empty p shells aren't projected on, so their neighbours' counts and shares take in part of that weight.", "These states are calculated without spin–orbit coupling, which would split Hf 5d and Sn 5p."], "structure": {"cell": {"a": 8.554, "c": 5.86}, "sites": [["Hf", "2c", "1/3", "2/3", 0], ["Hf", "2d", "1/3", "2/3", 0.5], ["Hf", "6k", 0.2673, 0, 0.2723], ["Sn", "1a", 0, 0, 0], ["Sn", "6k", 0.3883, 0, 0.7588]], "relaxed_in": "r²SCAN", "starting_structure": "a guess, made by putting other elements into another crystal's structure, and relaxing or resizing it with learned potentials"}, "values": {"filled_shells": {"Hf 5d": {"electrons_per_atom": 3.1, "centre_eV": -1.86, "lower_mark_eV": -5.8, "upper_mark_eV": -0.3}, "Sn 5s": {"electrons_per_atom": 1.3, "centre_eV": -8.06, "lower_mark_eV": -9.6, "upper_mark_eV": -4.9}, "Sn 5p": {"electrons_per_atom": 3.0, "centre_eV": -2.96, "lower_mark_eV": -5.7, "upper_mark_eV": -1.1}}, "states_at_the_fermi_level_per_eV_per_atom": 0.51, "mean_states_per_eV_per_atom_in_ranges_from_the_fermi_level": {"−1.5 to 0 eV": 0.75, "−0.3 to 0 eV": 0.68, "0 to 0.3 eV": 0.45, "0 to 1.5 eV": 0.46}, "shares_at_the_fermi_level_percent": {"Hf 5d": 86, "Sn 5p": 8, "the rest": 5}, "states_at_the_fermi_level_per_eV_per_atom_of_its_element": {"Hf 5d": 0.74, "Sn 5s": 0.006, "Sn 5p": 0.1}}, "ground_state": {"method": "r²SCAN", "program": "our DFT code", "energy_above_hull_meV_per_atom": 9, "magnetic_order": "none"}, "notes_on_the_results": {"notes": ["Within 1.5 eV of the Fermi level the density of states, per eV and atom and averaged over about 0.1 eV, is highest (0.95) at −0.35 eV. It stays above half of that from −1.98 to +0.18 eV, which reaches beyond those 1.5 eV. Within 1.5 eV of the Fermi level it is lowest (0.36) at +0.70 eV."]}, "run_times": {"this_property": ["Our DFT code, r²SCAN single point with density of states (17 atoms, 150 k-points, 891-point k-mesh for the density of states): 55 s on 16 vCPUs (AMD EPYC)."]}}